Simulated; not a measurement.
{"formula": "SrCuSbS3", "space_group": "Pbam", "property": "orbital make-up of the electronic states", "method": {"name": "r²SCAN, with Löwdin's projections of the states", "program": "our DFT code", "known_error": "In our tests on 61 crystals, our DFT code and VASP agreed within 0.05 eV on a centre and 1 point on a share nine times in ten, but another choice of orbitals often changes a share by 10 to 60% of itself, and typically moves a centre by 0.1 eV, or by 0.3 for an early metal's d and 0.7 for a metal's p."}, "notes": ["Our DFT code projects the states on free atoms' orbitals, made orthogonal by Löwdin's method, and our own script averages over energy, so counts and shares are approximate.", "A shell's centre is the mean energy of the middle 80% of its filled states, over all its element's atoms, and its marks are the means around their 10% and 90% points. Its count includes its share of the bonds, so a formally empty shell has one too.", "Energies are from the valence-band top, and states are counted down to −12 eV, or −17 for Sb 5s, Sb 5p and S 3p. A shell may have gaps between its marks, so its centre is a mean and needn't be a level. Weight in a distant band can pull a mark far out, and the centre too.", "The shares of the highest filled and the lowest empty state are means over any states that are degenerate with them. Those within 0.3 eV can differ, since a flatter band nearby can outweigh that state.", "The rest of the states lies in shells that aren't named, such as most elements' outer s, or in no orbital, as between the atoms. Most metals' empty p shells aren't projected on, so their neighbours' counts and shares take in part of that weight.", "The empty d shell of Sr is projected on for the shares, and not for the counts.", "The d shell of Sr is wide enough to take in part of the neighbours' states, so its weight in the filled states can be too high.", "These states are calculated without spin–orbit coupling, which would split Sb 5p.", "The remaining notes are on the crystal's structure and ground state.", "r²SCAN puts Cu's and Ag's filled d levels too high, so such a compound's gap is typically 0.6 to 1.1 eV too narrow, and can close."], "values": {"filled_shells": {"Cu 3d": {"electrons_per_atom": 9.8, "centre_eV": -1.66, "lower_mark_eV": -3.5, "upper_mark_eV": -0.5}, "Sb 5s": {"electrons_per_atom": 1.8, "centre_eV": -8.94, "lower_mark_eV": -14.2, "upper_mark_eV": -2.4}, "Sb 5p": {"electrons_per_atom": 2.5, "centre_eV": null, "lower_mark_eV": null, "upper_mark_eV": -1.5}, "S 3p": {"electrons_per_atom": 4.9, "centre_eV": -3.21, "lower_mark_eV": -5.5, "upper_mark_eV": -0.9}}, "shares_within_0.3_eV_of_the_valence_band_top_percent": {"Cu 3d": 47, "S 3p": 44, "Sb 5p": 3, "Sr 4d": 2, "Sb 5s": 1, "the rest": 4}, "shares_within_0.3_eV_of_the_conduction_band_bottom_percent": {"Sb 5p": 52, "S 3p": 20, "Sr 4d": 10, "Sb 5s": 3, "Cu 3d": 2, "the rest": 13}, "shares_of_the_highest_filled_state_percent": {"Cu 3d": 46, "S 3p": 45, "Sb 5p": 3, "Sr 4d": 2, "Sb 5s": 1, "the rest": 4}, "shares_of_the_lowest_empty_state_percent": {"Sb 5p": 63, "S 3p": 17, "Sr 4d": 5, "the rest": 14}}, "structure": {"cell": {"a": 11.354, "b": 12.172, "c": 8.177}, "sites": [["Sr", "4g", -0.0003, 0.1687, 0], ["Sr", "4h", 0.1697, 0.5137, 0.5], ["Cu", "8i", 0.2278, 0.3221, 0.2438], ["Sb", "4g", 0.1948, 0.5346, 0], ["Sb", "4h", 0.0088, 0.7845, 0.5], ["S", "4g", 0.243, 0.734, 0], ["S", "4h", 0.2217, 0.7547, 0.5], ["S", "8i", 0.0227, 0.3488, 0.2782], ["S", "8i", 0.163, 0.9897, 0.2164]], "relaxed_in": "r²SCAN", "starting_structure": "a guess, made by putting other elements into another crystal's structure, and relaxing or resizing it with learned potentials"}, "ground_state": {"method": "r²SCAN", "program": "our DFT code", "energy_above_hull_meV_per_atom": 3, "magnetic_order": "none"}, "notes_on_the_results": {"notes": ["Part of Sb 5p lies far down, among the s bands, which pull its lower mark down to −12.1 eV, and can pull its centre too, which comes out at −4.63 eV, so neither is given as a value."]}, "run_times": {"this_property": ["Our DFT code, r²SCAN single point with density of states, 2 runs (48 atoms, 3×3×3 k-mesh, 175-point k-mesh for the density of states): 3.4 to 3.8 min each on 16 vCPUs (Intel Xeon).", "Of these, the runs added for the analysis of the shells (methods run: r²SCAN) used 54 vCPU-minutes.", "Of these, the runs added for the analysis of the band edges (methods run: r²SCAN) used 60 vCPU-minutes.", "A calculation may also rest on runs that weren't added for it."]}}